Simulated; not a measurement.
{"formula": "NaOsOCl4", "space_group": "C2/m", "property": "magnetic ground state among collinear orders", "method": {"name": "r²SCAN+rVV10", "program": "dft", "known_error": "On insulators without a U in our tests, it told rightly whether a magnet has a net moment or is an antiferromagnet in 124 of 135, missed measured ordered moments by 0.4 μB on average, and gave an order to 9 of 22 that really have none. Its competing phases and elements may have used any of our builds. Put on one zero, their energies agreed within 0.13 meV per atom in nine of ten, but about one magnetic run in fifty ended in another state."}, "notes": ["The moments are spins alone, and a site's is that within a sphere whose radius is about 0.4 of its atom's shortest bond. That holds only a third to three quarters of a 4d or 5d ion's spin.", "A label such as Cl1 counts that element's sites, in the structure's order.", "The values with spin–orbit coupling rest on a further run, with no atom moved and the spins started along c. All the others leave it out.", "Without a U, the gap in r²SCAN+rVV10 of a compound with moments on an open d shell can be several times too narrow.", "The magnetic orders were compared without spin–orbit coupling, which is strong on Os, and can change which is lowest."], "caution": "Some of these results are doubtful; see the notes after them.", "structure": {"cell": {"a": 12.19, "b": 3.709, "c": 6.733, "beta": 107.04}, "sites": [["Na", "2a", 0, 0, 0], ["Os", "2d", 0, 0.5, 0.5], ["O", "2c", 0, 0, 0.5], ["Cl", "4i", 0.3573, 0, 0.1807], ["Cl", "4i", 0.364, 0, 0.6828]], "relaxed_in": "r²SCAN+rVV10", "starting_structure": "a guess, made by putting other elements into another crystal's structure, and relaxing or resizing it with learned potentials"}, "values": {"magnetic_order": "antiferromagnetic", "kind_of_order_is_decided_in_this_method": true, "net_moment_μB_per_formula_unit": 0.0, "site_moments_μB": {"Os": [0.9, -0.9], "Cl1": [0.05, -0.05], "Cl2": [0.05, -0.05]}, "with_spin_orbit": {"sizes_of_spin_moments_μB": {"Os": 0.82}}, "without_it_on_the_same_k_points": {"sizes_of_spin_moments_μB": {"Os": 0.89}}, "list_of_orders": [{"order": "the ground state's order (spins opposed in all of the Os–Os pairs at 3.66 Å, half at 6.35 Å and all at 6.79 Å)", "energy_meV_per_magnetic_atom": -70}, {"order": "spins opposed in all of the Os–Os pairs at 3.66 Å, half at 6.35 Å and none at 6.79 Å", "energy_meV_per_magnetic_atom": -55}, {"order": "spins opposed in all of the Os–Os pairs at 3.66 Å, half at 6.35 Å and half at 6.79 Å", "energy_meV_per_magnetic_atom": -54}, {"order": "spins opposed in none of the Os–Os pairs at 3.66 Å, all at 6.35 Å and none at 6.79 Å (0.2 μB on Os)", "energy_meV_per_magnetic_atom": -24}, {"order": "parallel spins (0.4 μB on Os)", "energy_meV_per_magnetic_atom": 0}]}, "ground_state": {"method": "r²SCAN+rVV10", "program": "dft", "energy_above_hull_meV_per_atom": 0}, "notes_on_the_results": {"notes": ["By their coarse meshes of k-points, the list's energies can be several meV off.", "Spins are opposed in all of the Os–Os pairs at 3.71 Å. The spins form alternating (1 1 −1) layers, 3.2 Å apart. The pairs that O bridges at over 140° are Os–O–Os at 3.71 Å (180°), all opposed.", "This is the lowest state found from 11 collinear starts. The list's distances and energies, per Os, are from rougher runs with fewer k-points, on the structure relaxed from parallel spins. With the two compared states relaxed and with the full k-points, this state lies 86 meV per Os below parallel spins. The list leaves out further states, from +8.8 up. In the list, the states at −24 and 0 are metals."]}}